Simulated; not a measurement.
{"series": "Reactions of SiH2Br2 in the gas: exchange at Si–Br", "what_changes": "the other molecule", "about": "These values are gathered from the members' own records, and the series may have further members that aren't given here. A pair of members is compared in the methods that have both. The methods disagree on it if two put it in opposite orders, each by more than any stated margin, and it's otherwise too close to tell if one is within that margin. Signs are counted likewise. A percentage is null where the mean size is within the margin. Agreement between methods doesn't show that they're right.", "quantities": [{"quantity": "the reaction's enthalpy at 298 K, in kJ/mol", "methods_and_checks": ["Single points in def2-TZVPD in PySCF, on ωB97X-D3(BJ) structures (or in a few cases ωB97X-V's) that the learned potential OrbMol-v2 proposed, with harmonic thermal terms. Each is one reaction of free molecules in the gas, which was listed by rule, and the pair may react faster in another way. Against measurements on small molecules, ωB97M-V missed three of our five marks. Its reaction enthalpies are off by 7 kJ/mol on average (8%) in 27 cases with no transition metal, which passed, and by 20 (24%) in 14 with one, which missed. Its 16 rates of abstraction are off threefold on average, which passed. Its 12 other rates are off twentyfold, and their changes between like cases by 106%, which missed. The worst are its only two of transition metals: Ti(NMe2)4 with NH3 is ten million times too slow, for no known reason, and Fe(CO)4 with H2, which changes spin, 20,000 times too fast. Its 20 activation energies are off by 7 kJ/mol (42%), which missed. In that order CCSD(T), which lacks that Ti case, is off by 6%, 16%, elevenfold, eightfold and 21%. Four more cases have no calculated rate. Nearly all the rates are of silanes and germanes, and none is of Mo, W, Ru, Rh or Ir, nor of an exchange between centres, a silylation, an addition to an oxo or a transfer of O."], "members": [{"member": "SiH2Br2 + AlH3 → SiH3Br + AlH2Br", "note": "Its own record has doubts.", "ωB97M-V": -74.2, "PW6B95-D3(BJ)": -74.7, "PBE0-D3(BJ)": -73.8, "r²SCAN-D4": -76.7}, {"member": "SiH2Br2 + BH3 → SiH3Br + BH2Br", "ωB97M-V": -0.9, "PW6B95-D3(BJ)": -3.8, "PBE0-D3(BJ)": -4.3, "r²SCAN-D4": -4.7}, {"member": "SiH2Br2 + H2 → SiH3Br + HBr", "ωB97M-V": 74.6, "PW6B95-D3(BJ)": 77.4, "PBE0-D3(BJ)": 75.7, "r²SCAN-D4": 80.2}, {"member": "SiH2Br2 + SiH4 → SiH3Br + SiH3Br", "ωB97M-V": 3.5, "PW6B95-D3(BJ)": 4.1, "PBE0-D3(BJ)": 3.8, "r²SCAN-D4": 4.6}], "agreement": {"margin": 4.0, "all methods": {"on_each_member's_sign": {"agree": 2, "disagree": 0, "too_close_to_tell": 2}, "on_each_pair's_order": {"agree": 6, "disagree": 0}}, "PW6B95-D3(BJ) against ωB97M-V": {"on_each_member's_sign": {"agree": 2, "disagree": 0, "too_close_to_tell": 2}, "on_each_pair's_order": {"agree": 6, "disagree": 0}, "mean_difference": 0.0, "mean_absolute_difference_as_percent_of_the_mean_size": 4.4, "mean_absolute_difference_in_changes_between_members_as_percent_of_their_mean_size": 4.0}, "PBE0-D3(BJ) against ωB97M-V": {"on_each_member's_sign": {"agree": 2, "disagree": 0, "too_close_to_tell": 2}, "on_each_pair's_order": {"agree": 6, "disagree": 0}, "mean_difference": -0.4, "mean_absolute_difference_as_percent_of_the_mean_size": 3.4, "mean_absolute_difference_in_changes_between_members_as_percent_of_their_mean_size": 3.0}, "r²SCAN-D4 against ωB97M-V": {"on_each_member's_sign": {"agree": 2, "disagree": 0, "too_close_to_tell": 2}, "on_each_pair's_order": {"agree": 6, "disagree": 0}, "mean_difference": 0.1, "mean_absolute_difference_as_percent_of_the_mean_size": 8.5, "mean_absolute_difference_in_changes_between_members_as_percent_of_their_mean_size": 7.1}}}, {"quantity": "the enthalpy of the fastest path's highest saddle over the free reactants at 298 K, in kJ/mol", "methods_and_checks": ["Single points in def2-TZVPD in PySCF, on ωB97X-D3(BJ) structures (or in a few cases ωB97X-V's) that the learned potential OrbMol-v2 proposed, with harmonic thermal terms. Each is one reaction of free molecules in the gas, which was listed by rule, and the pair may react faster in another way. Against measurements on small molecules, ωB97M-V missed three of our five marks. Its reaction enthalpies are off by 7 kJ/mol on average (8%) in 27 cases with no transition metal, which passed, and by 20 (24%) in 14 with one, which missed. Its 16 rates of abstraction are off threefold on average, which passed. Its 12 other rates are off twentyfold, and their changes between like cases by 106%, which missed. The worst are its only two of transition metals: Ti(NMe2)4 with NH3 is ten million times too slow, for no known reason, and Fe(CO)4 with H2, which changes spin, 20,000 times too fast. Its 20 activation energies are off by 7 kJ/mol (42%), which missed. In that order CCSD(T), which lacks that Ti case, is off by 6%, 16%, elevenfold, eightfold and 21%. Four more cases have no calculated rate. Nearly all the rates are of silanes and germanes, and none is of Mo, W, Ru, Rh or Ir, nor of an exchange between centres, a silylation, an addition to an oxo or a transfer of O."], "members": [{"member": "SiH2Br2 + AlH3 → SiH3Br + AlH2Br", "note": "Its own record has doubts.", "ωB97M-V": 0.5, "PW6B95-D3(BJ)": -12.2, "PBE0-D3(BJ)": -14.8, "r²SCAN-D4": -14.8}, {"member": "SiH2Br2 + BH3 → SiH3Br + BH2Br", "ωB97M-V": 40.2, "PW6B95-D3(BJ)": 24.4, "PBE0-D3(BJ)": 17.8, "r²SCAN-D4": 23.4}, {"member": "SiH2Br2 + H2 → SiH3Br + HBr", "ωB97M-V": 209.5, "PW6B95-D3(BJ)": 201.0, "PBE0-D3(BJ)": 188.8, "r²SCAN-D4": 191.3}, {"member": "SiH2Br2 + SiH4 → SiH3Br + SiH3Br", "ωB97M-V": 170.0, "PW6B95-D3(BJ)": 158.6, "PBE0-D3(BJ)": 153.8, "r²SCAN-D4": 159.4}], "agreement": {"margin": 4.0, "all methods": {"on_each_member's_sign": {"agree": 3, "disagree": 0, "too_close_to_tell": 1}, "on_each_pair's_order": {"agree": 6, "disagree": 0}}, "PW6B95-D3(BJ) against ωB97M-V": {"on_each_member's_sign": {"agree": 3, "disagree": 0, "too_close_to_tell": 1}, "on_each_pair's_order": {"agree": 6, "disagree": 0}, "mean_difference": -12.1, "mean_absolute_difference_as_percent_of_the_mean_size": 11.5, "mean_absolute_difference_in_changes_between_members_as_percent_of_their_mean_size": 3.1}, "PBE0-D3(BJ) against ωB97M-V": {"on_each_member's_sign": {"agree": 3, "disagree": 0, "too_close_to_tell": 1}, "on_each_pair's_order": {"agree": 6, "disagree": 0}, "mean_difference": -18.6, "mean_absolute_difference_as_percent_of_the_mean_size": 17.8, "mean_absolute_difference_in_changes_between_members_as_percent_of_their_mean_size": 3.4}, "r²SCAN-D4 against ωB97M-V": {"on_each_member's_sign": {"agree": 3, "disagree": 0, "too_close_to_tell": 1}, "on_each_pair's_order": {"agree": 6, "disagree": 0}, "mean_difference": -15.2, "mean_absolute_difference_as_percent_of_the_mean_size": 14.5, "mean_absolute_difference_in_changes_between_members_as_percent_of_their_mean_size": 3.2}}}]}